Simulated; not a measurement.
{"title": "Diffusion of Au through NbC, as an interstitial", "series": ["Au in conducting carbides, between the sites", "Guests in NbC, between the sites"], "method": "Plane-wave PAW DFT in our DFT code, in a neutral periodic cell of the ideal crystal, of fixed size, at 0 K, with no zero-point energy or spin–orbit coupling. The learned potentials PET-MAD-S 1.6 and PET-OMat-S 1.0 proposed starting structures, and give none of the values. r²SCAN relaxed them with quicker settings: a 2×2×2 k-mesh, a smearing of 0.2 eV, coarser grids, larger cores for a host's late metals, and plane waves that fade out around 390 eV. r²SCAN's energies are single points at those structures, on a 5×5×5 mesh (interpolated from a coarser one) with that cutoff at 450 eV and a search for lower electronic and magnetic states, and are extrapolated from a smearing of 0.1 eV to none. PBEsol, RPBE and optB86b-vdW gave single points on the coarse mesh, with spin only where r²SCAN has moments and with those structures stretched to each one's own lattice, and take r²SCAN's correction for the mesh.", "search": "As the barrier was high, each potential led a search of its own. In the one that is kept, the potential found 10 forms and tried 107 paths between them. Over both, r²SCAN made 36 relaxations, screened the saddles that could matter by single points, and made 26 climbing-image elastic bands, from bent starts. No saddle's vibrations were calculated. The search lets the guest push out a host atom that stays near, but adds no other defect to the ideal crystal. This is diffusion through the perfect lattice, while in a real film grain boundaries are often much faster.", "definitions": "The migration barrier is the highest saddle of the lowest path found on which the guest can travel without end, over the defect's lowest form. The highest saddle over the guest's own element is the solution energy plus the barrier. The guest comes from face-centred cubic Au. The host's formation energy takes its carbon from diamond. A relaxation volume is by how much the defect would swell a free crystal, and directions are on the conventional cell's three axes.", "known_errors": "Interstitials' barriers in compounds haven't been checked against measurements. In tests, a final mesh 1.6 times as dense moved 9 barriers by 0.01 eV on average (0.4% of their size, and 0.03 eV at most), and 21 vacancies' formation energies by 0.03 eV on average (1.4% of their size, and 0.13 eV at most). Cells of twice the size moved 14 barriers by 0.09 eV on average (3.0% of their size, and 0.39 eV at most), and 12 vacancies' formation energies by 0.07 eV on average (2.3% of their size, and 0.29 eV at most). VASP in our DFT code's place moved 7 barriers by 0.01 eV on average (0.3% of their size, and 0.02 eV at most), and 4 vacancies' formation energies by 0.01 eV on average (0.3% of their size, and 0.02 eV at most). The search can miss a lower path or form. Of 53 routes that a test searched again, twice as hard and with other potentials, 4 ended with a saddle or a resting form over 0.1 eV lower, and 2 with one that much higher, by up to 23% of the barrier. ", "host": {"name": "NbC", "structure": "rock salt", "space_group": "Fm-3m (225)", "r²SCAN lattice constants, Å": [4.482, 4.482, 4.482], "r²SCAN bulk modulus, GPa": 311, "supercell": "128 sites, at least 12.68 Å from their images", "formation energy, eV per atom": {"r²SCAN": -0.69, "PBEsol": -0.63, "RPBE": -0.61, "optB86b-vdW": -0.65}, "r²SCAN mean Bader charges, e": {"Nb": 1.85, "C": -1.85}, "r²SCAN chemical potentials, in eV from the pure elements'": {"Nb-rich (where C vacancies cost nothing)": {"Nb": -1.32, "C": -0.06}, "C-rich": {"Nb": -1.38, "C": 0.0}}}, "values": {"migration barrier, eV": {"r²SCAN": 3.64, "PBEsol": 4.16, "RPBE": 3.78, "optB86b-vdW": 3.91}, "solution energy, eV": {"r²SCAN": 8.62, "PBEsol": 8.37, "RPBE": 8.32, "optB86b-vdW": 8.47}, "highest saddle over the guest's own element, eV": {"r²SCAN": 12.26, "PBEsol": 12.53, "RPBE": 12.1, "optB86b-vdW": 12.38}, "directions": "That barrier is for travel in all three dimensions.", "with the guest never resting on a host atom's site": {"lowest such form over the lowest of all, eV": {"r²SCAN": 1.77, "PBEsol": 2.26, "RPBE": 1.97, "optB86b-vdW": 2.09}, "migration barrier from that form, eV": {"r²SCAN": 1.87, "PBEsol": 1.9, "RPBE": 1.81, "optB86b-vdW": 1.81}}, "agreement": "r²SCAN, PBEsol, RPBE and optB86b-vdW put the migration barrier from 3.64 to 4.16 eV, a spread of 14% of r²SCAN's value."}, "rates": {"about": "Each is log₁₀ of a rate in s⁻¹, as ν exp(−E/kT) with that functional's energy. ν is 2.8 THz, the frequency in a sine-shaped well of the limiting hop's r²SCAN height, length and mass. That leaves out the entropy and the number of equivalent hops, which can add two or more decades, and an error of 0.1 eV is 0.75 decades at 400 °C.", "one interstitial's passages over the highest saddle": {"100 °C": {"r²SCAN": -36.7, "PBEsol": -43.7, "RPBE": -38.7, "optB86b-vdW": -40.4}, "400 °C": {"r²SCAN": -14.8, "PBEsol": -18.7, "RPBE": -15.9, "optB86b-vdW": -16.8}, "800 °C": {"r²SCAN": -4.6, "PBEsol": -7.1, "RPBE": -5.3, "optB86b-vdW": -5.9}}}, "the lowest form, in r²SCAN": {"form": "The guest is on a site of C, 0.05 Å from its centre. An atom of C (2.2 Å from the guest) lies off the sites, 1.49 Å from an atom of C.", "guest's nearest atoms' distances, Å": {"C": [2.2], "Nb": [2.5, 2.51, 2.54, 2.54, 2.54, 2.59]}, "guest's Bader charge, e": -0.88, "guest's Bader volume, Å³": 17.5, "guest's moment, μB": 0.0, "relaxation volume, Å³": 23.3, "atoms around the guest (x y z from it, Å)": "C 1.07 -1.59 -1.08; Nb 0.00 0.07 2.50; Nb -2.51 0.08 -0.01; Nb 2.53 0.09 -0.11; Nb 0.01 2.54 -0.01; Nb 0.06 0.11 -2.54; Nb -0.22 -2.57 0.21; C 0.17 -2.19 -2.10; C 2.10 -2.21 -0.17; C 2.25 0.04 2.20; C -2.21 0.04 -2.26; C -2.25 0.06 2.24; C 0.02 2.29 2.23; C -2.24 2.29 -0.02; C -0.01 -2.23 2.30; C -2.31 -2.23 0.01; C 2.27 2.29 -0.03; C 0.03 2.29 -2.28; C 2.36 0.10 -2.37"}, "the highest saddle, in r²SCAN": {"on a hop in which": "the guest moves 2.24 Å", "guest's nearest atoms' distances, Å": {"C": [1.97, 1.97], "Nb": [2.33, 2.33]}, "guest's Bader charge, e": -0.26, "guest's Bader volume, Å³": 14.6, "guest's moment, μB": 0.0, "relaxation volume, Å³": 28.6, "atoms around the guest (x y z from it, Å)": "C 1.40 1.39 0.02; C -1.39 -1.40 -0.02; Nb -1.65 1.64 0.00; Nb 1.65 -1.65 0.00; C -1.19 1.19 -2.21; C -1.19 1.19 2.21; C 1.19 -1.19 2.21; C 1.19 -1.19 -2.21; Nb 1.17 1.16 2.25; Nb -1.17 -1.17 -2.25; Nb 1.16 1.16 -2.26; Nb -1.16 -1.16 2.27"}, "path": {"about": "Energies here are r²SCAN's with the quicker settings, over form A, which is the lowest with the final ones. These hops can be repeated without end, and each round advances the guest by 1.58 Å along [1 -1 0] on average.", "forms": {"A": {"energy, eV": 0.0, "form": "The guest is on a site of C, 0.05 Å from its centre. An atom of C (2.2 Å from the guest) lies off the sites, 1.49 Å from an atom of C."}, "B": {"energy, eV": 1.9, "form": "The guest lies off the sites, 1.94 Å from the nearest."}}, "hops": [{"from": "B", "to": "B", "in which": "the guest moves 2.24 Å", "top, eV": 3.55}]}, "notes_on_the_results": {"doubts": ["In PBEsol and RPBE, unlike r²SCAN, this ideal crystal would gain by forming vacancies or its elements at any chemical potentials, so they have no values at the limits. In PBEsol that may come only from a slight distortion of the perfect supercell."]}, "run_times": ["r²SCAN relaxation of the perfect supercell, in our DFT code (128 atoms): 99 s on 16 vCPUs (AMD EPYC).", "r²SCAN single points at the full cutoff, on the fine mesh with a search for lower electronic states, and on the coarse mesh, in our DFT code (128 atoms): 531 s on 16 vCPUs (AMD EPYC).", "single points in PBEsol, RPBE, optB86b-vdW, in our DFT code (128 atoms): 107 s on 8 vCPUs (AMD EPYC).", "relaxations of a reference crystal or molecule in each functional, in our DFT code, 8 runs (1 to 8 atoms): 4 to 14 s each on 8 vCPUs (AMD EPYC, Intel Xeon).", "a search for forms and paths with the learned potential PET-OMat-S 1.0, which only proposes structures (129 atoms): 1,288 s on 8 vCPUs (AMD EPYC).", "a stretch of the search for the lowest path, which is many r²SCAN relaxations and elastic bands, in our DFT code, 2 runs (129 atoms): 345 to 369 s each on one H100.", "a search for forms and paths with the learned potential PET-MAD-S 1.6, which only proposes structures (129 atoms): 5,102 s on 8 vCPUs (AMD EPYC).", "r²SCAN single points at the full cutoff, on the fine mesh with a search for lower electronic states, and on the coarse mesh, in our DFT code, 3 runs (129 atoms): 30 to 33 s each on one H100.", "single points in PBEsol, RPBE, optB86b-vdW, in our DFT code (129 atoms): 22 s on one H100."]}